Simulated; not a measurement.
{"formula": "Fr3AuS2", "space_group": "R-3c", "property": "band gap", "method": {"name": "HSE06, without phonons or spin–orbit coupling, but for the values that name the coupling", "program": "dft", "known_error": "In our tests on 150 semiconductors to which it gave 1 to 4 eV, HSE06 missed the measured gap by 0.3 eV on average, and was up to about 1 eV too narrow in ionic ones."}, "notes": ["The change that spin–orbit coupling makes to the gap is from HSE06 made self-consistent with it.", "The remaining notes are on the crystal's structure and ground state.", "Nearly all the compounds of Fr from which the hull is built are copies of like elements' compounds, so a missing competing phase is likelier than usual."], "values": {"band_gap_eV": 2.65, "gap_type": "direct", "valence_top_at": "Γ", "conduction_bottom_at": "Γ", "least_direct_gap_eV": 2.65, "band_gap_with_spin_orbit_eV": 2.6, "least_direct_gap_with_spin_orbit_eV": 2.6}, "structure": {"cell": {"a": 9.568, "c": 18.695}, "sites": [["Fr", "18e", 0.2817, 0, 0.25], ["Au", "6b", 0, 0, 0], ["S", "12c", 0, 0, 0.1239]], "relaxed_in": "r²SCAN+rVV10", "starting_structure": "a guess, made by putting other elements into another crystal's structure, with its cell estimated from like compounds, by learned potentials and a fit to DFT's volumes"}, "ground_state": {"method": "r²SCAN+rVV10", "program": "dft", "energy_above_hull_meV_per_atom": 0, "band_gap_eV": 2.03, "band_gap_with_spin_orbit_eV": 1.98, "magnetic_order": "none"}, "run_times": {"this_property": ["HSE06 single point with band energies (12 atoms, 16 k-points, bands at 2 k-points): 27 s on 32 vCPUs (Intel Xeon).", "HSE06 single point (12 atoms, 9 k-points): 15 s on 16 vCPUs (Intel Xeon).", "HSE06+SOC single point (12 atoms, 9 k-points): 5.5 min on 32 vCPUs (Intel Xeon).", "Together these used 3.2 vCPU-hours."]}}